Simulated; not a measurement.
{"formula": "CaSF", "space_group": "I4/mmm", "property": "effective masses", "method": {"name": "r²SCAN without spin–orbit coupling or phonons, as the bare bands' conductivity masses, averaged over each edge's carriers at 300 K", "program": "The DFT code and BoltzTraP2 26.3.1", "known_error": "In our tests against HSE06 with spin–orbit coupling, r²SCAN's mean masses were 8% off for the electrons of 12 semiconductors and 13% off for the holes of nine, which were mostly too light."}, "notes": ["A carrier's mass is the harmonic mean over directions.", "The distance to the next band is the least at one k-point, among the states within 0.1 eV of the edge.", "Coordinates of k are in the reciprocal axes of the conventional cell.", "The remaining notes are on the crystal's structure and ground state.", "The gap in r²SCAN is typically 20 to 30% too narrow, by our tests."], "values": {"electron_mass_mₑ": 1.3, "electron_masses_by_direction_mₑ": {"in the ab plane": 1.3, "along c": 1.2}, "electron_density_of_states_mass_mₑ": 1.2, "effective_density_of_conduction_states_at_300_K_per_cm3": 3.3e+19, "conduction_bottom_at": "zone-boundary point k = (0, 0, 1)", "distance_to_the_next_conduction_band_eV": 0.72, "hole_mass_mₑ": 1.5, "hole_masses_by_direction_mₑ": {"in the ab plane": 0.99, "along c": 26}, "hole_density_of_states_mass_mₑ": 5.5, "effective_density_of_valence_states_at_300_K_per_cm3": 3.3e+20, "valence_top_at": "zone-boundary point k = (0, 0, 1)", "distance_to_the_next_valence_band_eV": 0.0}, "structure": {"cell": {"a": 3.821, "c": 14.526}, "sites": [["Ca", "4e", 0, 0, 0.1565], ["S", "4e", 0, 0, 0.428], ["F", "4d", 0, 0.5, 0.25]], "relaxed_in": "r²SCAN", "starting_structure": "a guess, made by putting other elements into another crystal's structure, and relaxing or resizing it with learned potentials"}, "ground_state": {"method": "r²SCAN", "program": "dft", "energy_above_hull_meV_per_atom": 56, "magnetic_order": "none"}, "notes_on_the_results": {"notes": ["Two bands meet at the valence top, to within 5 meV.", "The remaining notes are on the crystal's structure and ground state.", "The crystal's relaxation began in space group C2/m with 6 atoms in the primitive cell, and ended within 0.03 Å of the higher symmetry of space group I4/mmm."]}, "run_times": {"this_property": ["r²SCAN single point with band energies, 6 runs (6 atoms, 108 k-points): from 11 s (bands at 292 k-points) to 22 s (bands at 320 k-points) on 4 vCPUs (Intel Xeon), summing to 91 s.", "BoltzTraP2, band interpolation and Boltzmann transport (6 atoms, 3 bands, 688 irreducible k-points): 13 s on 4 vCPUs (AMD EPYC).", "Together these used 6.9 vCPU-minutes."]}}